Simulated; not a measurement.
{"material": "amorphous Al₄₃Si₃₄Y₂₃ oxide", "family": "silicate, aluminate and oxynitride glasses", "design": {"Al": 43, "Mg": 0, "Sr": 0, "La": 0, "Y": 23, "Sc": 0, "Ta": 0, "Ti": 0, "nitrogen": 0}, "nominal_atomic_percent": {"Al": 16.11, "Si": 12.73, "Y": 8.61, "O": 62.55}, "method": "One small cell of this glass, which a learned potential quenched from the melt. r²SCAN in the DFT code relaxed the atoms without spin, in a cell whose volume the potential had set, and HSE06 was run on the result. A gap lies between a cell's highest filled and lowest empty levels at Γ, so tail and defect states count. The formation energy is from the elements' crystals and O₂ and N₂ molecules, with no correction. The quench is many orders of magnitude faster than any real melt's, and the glass has no hydrogen or pores, so a deposited film may be denser or lighter. This composition may crystallise or unmix when it is really melted.", "check_against_measurements": "None of these values has been checked against measurements.", "atoms_in_the_cell": {"Al": 13, "O": 50, "Si": 10, "Y": 7}, "shows_crystalline_order": false, "formation_energy_ev_per_atom": -3.235, "r2scan_gap_ev": 4.422, "hse06_gap_ev": 5.455, "relaxation": {"converged": true, "steps": 6, "energy_change_ev": -0.086, "largest_force_left_ev_per_angstrom": 0.047}, "structure_from_the_learned_potential": {"cubic_cell_side_angstrom": 10.144, "positions_angstrom": {"Al": [[9.997, 0.42, 2.838], [7.524, 6.358, 0.7], [6.857, 4.055, 8.749], [6.478, 8.215, 8.696], [6.895, 4.655, 3.347], [4.719, 9.836, 2.455], [5.879, 0.991, 10.042], [0.346, 0.74, 8.58], [2.611, 0.97, 6.331], [7.616, 1.234, 8.074], [2.104, 5.545, 5.944], [3.779, 4.772, 8.978], [4.919, 6.748, 1.299]], "O": [[9.162, 1.803, 8.822], [3.175, 3.363, 9.906], [3.069, 2.076, 7.604], [4.184, 0.881, 9.783], [5.352, 3.607, 3.71], [5.161, 9.152, 3.957], [6.024, 0.825, 1.696], [0.884, 0.542, 6.815], [6.483, 5.979, 2.135], [2.753, 8.456, 8.589], [7.0, 1.337, 4.119], [7.554, 4.306, 7.17], [0.599, 4.298, 9.543], [0.046, 4.572, 2.079], [1.674, 1.109, 9.653], [1.457, 7.065, 1.179], [2.937, 3.405, 2.822], [6.183, 7.271, 10.142], [8.616, 4.938, 4.128], [7.782, 4.847, 9.999], [0.357, 5.242, 6.731], [1.276, 5.25, 4.364], [6.761, 9.966, 9.021], [8.45, 0.234, 6.749], [0.95, 1.76, 2.73], [10.073, 9.272, 9.077], [9.927, 6.996, 3.256], [6.307, 1.646, 6.921], [4.276, 8.428, 1.479], [3.97, 5.851, 2.935], [0.372, 6.761, 8.764], [5.184, 7.982, 7.49], [3.278, 0.686, 2.371], [3.592, 4.625, 5.305], [3.876, 5.808, 0.227], [3.63, 9.706, 6.377], [9.965, 8.26, 6.608], [5.225, 4.387, 8.176], [0.457, 9.233, 1.871], [8.061, 7.548, 8.185], [9.835, 9.989, 4.476], [7.052, 7.921, 5.496], [3.077, 7.144, 6.131], [8.627, 1.1, 1.946], [8.882, 7.382, 0.921], [2.463, 5.214, 7.873], [7.397, 3.254, 2.249], [2.732, 1.711, 4.784], [6.35, 5.404, 4.974], [6.805, 2.389, 9.473]], "Si": [[10.063, 5.365, 3.503], [3.052, 1.9, 9.214], [3.934, 4.394, 3.708], [0.834, 5.283, 8.294], [0.055, 7.64, 1.788], [9.8, 9.812, 6.045], [2.471, 1.827, 3.212], [3.571, 8.309, 7.238], [7.225, 1.659, 2.587], [9.639, 7.987, 8.238]], "Y": [[5.082, 7.156, 4.844], [8.201, 6.109, 6.093], [6.424, 10.02, 5.565], [5.658, 3.552, 6.101], [2.073, 4.92, 1.245], [9.105, 3.167, 0.59], [2.356, 9.091, 0.439]]}}, "structure_relaxed_by_dft": {"cubic_cell_side_angstrom": 10.144, "positions_angstrom": {"Al": [[9.981, 0.42, 2.856], [7.525, 6.382, 0.689], [6.852, 4.085, 8.75], [6.47, 8.222, 8.681], [6.895, 4.669, 3.335], [4.731, 9.833, 2.469], [5.886, 1.01, 10.039], [0.34, 0.73, 8.586], [2.603, 0.951, 6.345], [7.622, 1.241, 8.075], [2.103, 5.535, 5.924], [3.78, 4.768, 8.98], [4.917, 6.734, 1.304]], "O": [[9.169, 1.81, 8.831], [3.185, 3.351, 9.906], [3.05, 2.074, 7.605], [4.192, 0.871, 9.757], [5.362, 3.623, 3.704], [5.17, 9.167, 3.976], [6.026, 0.833, 1.694], [0.876, 0.524, 6.825], [6.488, 5.989, 2.12], [2.769, 8.414, 8.629], [6.991, 1.374, 4.116], [7.546, 4.334, 7.17], [0.618, 4.297, 9.539], [0.047, 4.572, 2.057], [1.681, 1.091, 9.652], [1.446, 7.07, 1.186], [2.931, 3.397, 2.841], [6.168, 7.266, 10.124], [8.623, 4.909, 4.11], [7.797, 4.863, 9.996], [0.384, 5.21, 6.71], [1.285, 5.262, 4.321], [6.746, 9.976, 9.014], [8.444, 0.212, 6.776], [0.952, 1.745, 2.752], [10.069, 9.262, 9.08], [9.888, 6.98, 3.255], [6.315, 1.668, 6.928], [4.281, 8.426, 1.489], [3.963, 5.831, 2.903], [0.341, 6.731, 8.743], [5.176, 7.963, 7.47], [3.288, 0.683, 2.368], [3.602, 4.63, 5.294], [3.865, 5.821, 0.214], [3.618, 9.691, 6.421], [9.955, 8.245, 6.605], [5.225, 4.401, 8.173], [0.448, 9.229, 1.901], [8.048, 7.544, 8.182], [9.794, 9.987, 4.491], [7.045, 7.933, 5.517], [3.059, 7.142, 6.146], [8.626, 1.117, 1.96], [8.884, 7.391, 0.914], [2.473, 5.215, 7.881], [7.396, 3.267, 2.22], [2.747, 1.667, 4.79], [6.377, 5.427, 4.962], [6.821, 2.405, 9.465]], "Si": [[10.056, 5.353, 3.485], [3.053, 1.889, 9.209], [3.944, 4.397, 3.7], [0.849, 5.27, 8.272], [0.046, 7.644, 1.802], [9.784, 9.798, 6.057], [2.48, 1.813, 3.217], [3.558, 8.291, 7.26], [7.222, 1.679, 2.587], [9.622, 7.978, 8.239]], "Y": [[5.102, 7.18, 4.902], [8.215, 6.135, 6.046], [6.433, 10.043, 5.565], [5.696, 3.568, 6.1], [2.084, 4.932, 1.256], [9.098, 3.192, 0.578], [2.372, 9.078, 0.454]]}}, "run_times": ["a learned potential's quench at 7 K/ps in LAMMPS, 4 melts to a run, 4 runs (398 to 403 atoms): 3,809 to 3,970 s each on 4 vCPUs (AMD EPYC).", "a learned potential's quench of 6 small cells in LAMMPS (80 atoms): 246 s on 4 vCPUs (AMD EPYC).", "r²SCAN relaxation, 6 runs (80 to 83 atoms): 24 to 79 s each on 16 vCPUs (AMD EPYC, Intel Xeon).", "r²SCAN single point, 6 runs (80 to 83 atoms): 5 to 13 s each on 16 vCPUs (AMD EPYC, Intel Xeon).", "HSE06 single point, 6 runs (80 to 83 atoms): 11 to 19 s each on 16 vCPUs (AMD EPYC)."]}